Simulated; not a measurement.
{"material": "C2/c SrAl₄O₇(100) on Cmce Bi₂TeO₆(110)", "family": "junctions of semiconductors and insulators", "design": {"substrate": "Bi2TeO6", "film": "SrAl4O7", "fit": 1}, "method": "One abrupt interface between two stoichiometric slabs in vacuum, at 0 K, with the film strained to the substrate. Indices are on the axes of each space group's standard setting. Each crystal was relaxed beforehand in r²SCAN+rVV10 in VASP. The learned potential PET-MAD ranked its faces and endings, and with D3 chose the arrangement, and but for magnetic metals and some other magnets set the film's thinning and inner displacements and each slab's far face, which DFT holds as they are. r²SCAN+rVV10 in our DFT code (PAW, 480 eV, dipole correction) relaxed up to 6 Å on each side of the interface, and the same atoms of each slab alone, for up to three pairs of endings. The values are those of the pair with the highest work of separation less the cost of its two cuts, which is the potential's less what the bare slabs gain in DFT. Band edges are those of the unstrained bulk crystals in HSE06, plus any spin–orbit shift from r²SCAN in VASP, lined up by the atoms' potentials in each slab's middle, and followed to the interface along any field there.", "check_against_measurements": {"summary": "The valence offsets were compared with published measurements on 103 pairs, whatever face was measured, and the conduction offsets on 40, many of them derived from measured gaps. They were 0.91 and 0.93 eV off (root mean square). Half of the valence offsets were within 0.38 eV, but 19 missed by over 1 eV, and the worst by 3.9 eV. Sorted afterwards, those with a face that is said to be made neutral by a partly filled plane, or with a warning of a field, did no better than predicting no change, and those with a gap of over 6 eV were about 1.2 eV off. The work and the dipole are unchecked. About a fifth of the library was added after this comparison: most of its magnets, ordered alloys and semimetals, every crystal of over 24 atoms, and those with Pr, Nd or a noble gas.", "properties": {"valence offset": {"bar": "missed, with a mean error in a change of 0.92 eV, against a bar of 0.35 and 1.76 for predicting no change", "least_change_taken_as_resolved": "0.95 eV"}, "conduction offset": {"bar": "missed, with a mean error in a change of 0.70 eV, against a bar of 0.35 and 1.42 for predicting no change", "least_change_taken_as_resolved": "0.95 eV"}}}, "known_limit": "Our DFT code often warns that a k-mesh, which is shifted off Γ, lacks the crystal's symmetry. For 107 bulk crystals with that warning, the HSE06 gaps were within 0.1 eV of VASP's. Its effect on the slabs is untested.", "warnings": ["Nothing tests how far the two crystals would react in time, or whether this interface could be grown. Other faces, endings or oxygen contents can give very different values."], "caution": "Some of these results are doubtful; see the notes after them.", "substrate": {"formula": "Bi2TeO6", "space_group": "Cmce", "lattice_lengths_A": [5.362, 16.491, 5.373], "face": "(110)", "cells_in_the_ending": 1, "outer_planes_before_relaxing": "Bi, O at 0.5 Å, O at 1.1 Å, TeO₂ at 1.7 Å (the cut goes through a plane of BiO₂, and leaves it partly filled, with O)", "on_the_relaxed_bare_face": "each element's outermost atom lies at a depth of 0.0 Å for Bi, 0.4 Å for O and 1.4 Å for Te", "hse06_gap_eV": 2.97, "r2scan_rvv10_gap_without_spin_orbit_coupling_eV": 2.15, "spin_orbit_coupling_included": true, "bare_ionisation_energy_eV": 6.42, "bare_electron_affinity_eV": 3.46}, "film": {"formula": "SrAl4O7", "space_group": "C2/c", "lattice_lengths_A": [13.008, 9.011, 5.534], "face": "(100)", "cells_in_the_ending": 1, "outer_planes_before_relaxing": "SrO, Al₂O₄ at 1.5 Å, Al₂O₂ at 2.2 Å (the cut goes through a plane of Sr₂O₂, and leaves it partly filled, with SrO)", "on_the_relaxed_bare_face": "each element's outermost atom lies at a depth of 0.0 Å for O, 0.2 Å for Sr and 1.1 Å for Al", "note": "The lattice lengths are the unstrained crystal's, and the bare levels the strained film's.", "hse06_gap_eV": 5.59, "r2scan_rvv10_gap_without_spin_orbit_coupling_eV": 4.42, "spin_orbit_coupling_included": true, "bare_ionisation_energy_eV": 5.81, "bare_electron_affinity_eV": 0.22}, "fit": "1 cell of SrAl₄O₇(100) on 1 of Bi₂TeO₆(110), with [001] along [001], in 46.6 Å² and 144 atoms; the film is strained by −2.9% and −3.8% in the plane and +2.8% along its normal", "values": {"valence_offset_eV": -0.02, "conduction_offset_eV": 2.61, "work_of_separation_J_per_m2": 2.45, "shortest_distance_across_A": 1.83, "interface_dipole_eV": -0.63, "alignment": "between types I and II, as the two valence edges are nearly level"}, "standard_errors": {"work_of_separation_J_per_m2": 0.08, "valence_offset_eV": 0.15, "conduction_offset_eV": 0.15, "interface_dipole_eV": 0.75, "shortest_distance_across_A": 0.03}, "definitions": {"valence_offset_eV": "The film's valence edge less the substrate's.", "conduction_offset_eV": "The film's conduction edge less the substrate's.", "work_of_separation_J_per_m2": "The energy to part the interface into two relaxed slabs, with the film still strained.", "shortest_distance_across_A": "The shortest distance between an atom of the substrate and one of the film.", "interface_dipole_eV": "How far joining raises the film's levels against the substrate's, from where a common vacuum level puts them.", "standard_errors": "Rough allowances for tied endings, a field in a slab, charge in r²SCAN's bands or a semimetal's gap on the k-mesh. They aren't statistical, and leave out the method's own error."}, "search": ["the learned potential PET-MAD, with D3's dispersion, relaxed 96 placings of 3 pairs of endings, and has a work of separation of 2.45 J/m² for this one", "Bi₂TeO₆ ends, before relaxing and in one cell of its face, in Bi, O at 0.5 Å, O at 1.1 Å, TeO₂ at 1.7 Å (the cut goes through a plane of BiO₂, and leaves it partly filled, with O)", "SrAl₄O₇ ends, before relaxing and in one cell of its face, in SrO, Al₂O₄ at 1.5 Å, Al₂O₂ at 2.2 Å (the cut goes through a plane of Sr₂O₂, and leaves it partly filled, with SrO)"], "other_endings": ["in the same DFT with Bi₂TeO₆ ending in BiO, O at 0.6 Å, TeO₂ at 1.1 Å, O at 1.7 Å (the cut goes through a plane of BiO₂, and leaves it partly filled, with BiO), which ranks 0.09 J/m² behind: valence offset −0.32 eV, conduction offset +2.31 eV, dipole −2.13 eV and work of separation 2.28 J/m², with a bare ionisation energy of 7.62 eV for Bi₂TeO₆ and Al–O nearest across (its joined cell's furthest atom, of Sr, moved 0.57 Å)", "in the same DFT with Bi₂TeO₆ ending in O, Bi at 0.5 Å, O at 0.8 Å, TeO₂ at 1.4 Å (the cut goes through a plane of BiO₂, and leaves it partly filled, with O), which ranks 0.18 J/m² behind: valence offset −0.12 eV, conduction offset +2.50 eV, dipole −1.41 eV and work of separation 2.19 J/m², with a bare ionisation energy of 7.10 eV for Bi₂TeO₆ and Al–O nearest across (its joined cell's furthest atom, of Sr, moved 0.62 Å)", "another pair of endings ties with the first, in this ranking or in the potential's alone, so its values could have come first"], "bonding": "shortest distance across 1.83 Å (Al–O, the film's atom first); contacts within 1.17 times their covalent radii and 0.7 Å of both atoms' shortest: Al–O 2.1 per nm² at 1.83 Å, O–Te 2.1 per nm² at 1.97 Å, O–Bi 2.1 per nm² at 2.30 Å, Sr–O 10.7 per nm² at 2.55–2.91 Å", "structure": {"cell_A": [[5.373, 0.0, 0.0], [0.0, 8.67, 0.0], [0.0, 0.0, 53.76]], "symbols": "Bi O O O Te O O Bi O O Bi O O Te O O Bi O O Bi O O Te O O Bi O O Bi O O Te O O Bi O O Bi O O Te O O Bi O O Bi O O Te O O Bi O O Bi O O Te O O Bi O O Bi O O Te O O O Bi Sr O O O Al Al O O Al Al O O O O Al Al O O Al Al O O Sr Sr O O O O Al Al O O Al Al O O O O Al Al O O Al Al O O Sr Sr O O O O Al Al O O Al Al O O O O Al Al O O Al Al O O Sr O", "substrate_atoms": 72, "positions_from_the_learned_potential_A": [[2.91, 0.17, 7.07], [1.57, 2.09, 7.32], [2.41, 4.87, 7.77], [4.24, 7.7, 8.33], [2.62, 3.21, 8.48], [1.66, 7.85, 8.38], [3.82, 1.69, 8.4], [0.13, 0.38, 9.55], [4.12, 4.0, 9.56], [1.51, 2.92, 9.99], [2.86, 6.63, 9.78], [0.57, 5.55, 10.69], [4.09, 8.13, 11.01], [0.01, 3.82, 11.08], [1.45, 8.03, 11.11], [4.94, 2.04, 11.51], [2.77, 0.98, 12.11], [4.01, 4.58, 12.22], [1.3, 3.64, 12.58], [0.18, 7.13, 12.67], [2.29, 6.26, 13.12], [4.03, 0.21, 13.68], [2.69, 4.53, 13.68], [1.34, 0.17, 13.69], [3.08, 2.79, 14.25], [5.32, 1.83, 14.56], [4.03, 5.36, 14.82], [1.34, 4.52, 15.09], [2.63, 8.05, 15.36], [0.39, 7.09, 15.67], [4.03, 1.04, 16.23], [0.0, 5.35, 16.23], [1.34, 1.0, 16.24], [4.98, 3.62, 16.8], [2.74, 2.66, 17.11], [4.03, 6.19, 17.37], [1.34, 5.35, 17.64], [0.05, 0.21, 17.9], [2.29, 7.92, 18.22], [4.03, 1.87, 18.78], [2.69, 6.18, 18.78], [1.34, 1.83, 18.79], [3.08, 4.45, 19.35], [5.32, 3.49, 19.66], [4.03, 7.02, 19.92], [1.34, 6.18, 20.19], [2.63, 1.04, 20.45], [0.39, 0.07, 20.77], [4.03, 2.7, 21.33], [0.0, 7.01, 21.33], [1.34, 2.66, 21.34], [4.98, 5.28, 21.89], [2.76, 4.32, 22.24], [3.92, 7.86, 22.38], [1.22, 7.08, 22.88], [0.05, 1.87, 22.98], [2.29, 0.92, 23.45], [4.01, 3.48, 23.9], [2.72, 7.82, 23.9], [1.34, 3.46, 23.9], [3.1, 6.04, 24.39], [5.27, 5.14, 24.91], [4.23, 8.58, 24.94], [1.64, 7.85, 25.53], [2.58, 2.68, 25.51], [0.34, 1.67, 26.04], [3.98, 4.25, 26.47], [0.05, 8.52, 26.47], [1.28, 4.18, 26.52], [5.07, 6.71, 26.82], [4.17, 0.31, 27.88], [5.23, 3.22, 27.89], [4.53, 6.9, 46.5], [0.19, 4.66, 46.69], [3.04, 8.3, 45.4], [0.23, 0.31, 45.64], [1.43, 4.88, 45.38], [4.49, 3.79, 45.56], [0.96, 6.48, 44.98], [3.59, 2.39, 45.68], [1.45, 8.13, 44.79], [4.12, 0.93, 44.97], [3.22, 4.98, 44.92], [0.53, 3.65, 44.47], [1.58, 8.54, 43.07], [4.27, 0.89, 43.13], [3.22, 5.38, 43.03], [0.51, 3.79, 42.74], [3.81, 6.89, 42.45], [0.99, 2.38, 41.92], [3.16, 8.46, 42.24], [0.41, 0.81, 42.17], [1.68, 5.01, 42.32], [4.3, 4.26, 42.25], [2.88, 2.97, 40.65], [0.19, 6.16, 40.65], [2.88, 0.44, 40.65], [0.19, 0.03, 40.65], [1.38, 4.17, 39.07], [4.06, 4.97, 39.08], [5.23, 0.74, 39.11], [2.54, 8.39, 39.11], [4.58, 2.31, 39.02], [1.9, 6.82, 39.02], [5.19, 3.8, 38.42], [2.5, 5.33, 38.42], [1.42, 0.79, 38.23], [4.1, 8.35, 38.23], [5.28, 4.01, 36.65], [2.59, 5.12, 36.65], [1.5, 0.99, 36.46], [4.19, 8.14, 36.46], [2.11, 2.48, 35.86], [4.8, 6.65, 35.86], [1.47, 4.06, 35.77], [4.15, 5.08, 35.77], [5.32, 0.63, 35.8], [2.63, 8.5, 35.8], [1.13, 7.3, 34.23], [3.81, 1.83, 34.23], [1.13, 4.77, 34.23], [3.81, 4.36, 34.23], [4.95, 8.54, 32.65], [2.26, 0.6, 32.71], [3.52, 5.06, 32.67], [0.86, 4.04, 32.68], [2.84, 6.62, 32.53], [0.16, 2.5, 32.67], [3.4, 8.16, 31.97], [0.73, 1.02, 32.02], [5.09, 5.09, 31.84], [2.42, 3.98, 31.75], [3.43, 8.57, 30.24], [0.78, 1.08, 30.23], [5.25, 5.53, 30.14], [2.56, 3.89, 29.95], [0.39, 7.1, 29.94], [2.85, 2.45, 29.02], [5.08, 8.56, 29.42], [2.3, 0.83, 29.22], [3.79, 4.98, 29.36], [1.06, 4.53, 29.34], [2.51, 6.18, 27.5], [1.32, 8.63, 28.0]], "relaxed_positions_A": [[2.91, 0.17, 7.07], [1.57, 2.09, 7.32], [2.41, 4.87, 7.77], [4.24, 7.7, 8.33], [2.62, 3.21, 8.48], [1.66, 7.85, 8.38], [3.82, 1.69, 8.4], [0.13, 0.38, 9.55], [4.12, 4.0, 9.56], [1.51, 2.92, 9.99], [2.86, 6.63, 9.78], [0.57, 5.55, 10.69], [4.09, 8.13, 11.01], [0.01, 3.82, 11.08], [1.45, 8.03, 11.11], [4.94, 2.04, 11.51], [2.77, 0.98, 12.11], [4.01, 4.58, 12.22], [1.3, 3.64, 12.58], [0.18, 7.13, 12.67], [2.29, 6.26, 13.12], [4.03, 0.21, 13.68], [2.69, 4.53, 13.68], [1.34, 0.17, 13.69], [3.08, 2.79, 14.25], [5.32, 1.83, 14.56], [4.03, 5.36, 14.82], [1.34, 4.52, 15.09], [2.63, 8.05, 15.36], [0.39, 7.09, 15.67], [4.03, 1.04, 16.23], [0.0, 5.35, 16.23], [1.34, 1.0, 16.24], [4.98, 3.62, 16.8], [2.74, 2.66, 17.11], [4.03, 6.19, 17.37], [1.34, 5.35, 17.64], [0.05, 0.21, 17.9], [2.29, 7.92, 18.22], [4.03, 1.87, 18.78], [2.69, 6.18, 18.78], [1.34, 1.83, 18.79], [3.08, 4.45, 19.35], [5.32, 3.49, 19.66], [4.03, 7.02, 19.92], [1.34, 6.18, 20.19], [2.63, 1.04, 20.45], [0.39, 0.07, 20.77], [4.03, 2.7, 21.33], [0.0, 7.01, 21.33], [1.34, 2.66, 21.34], [4.98, 5.28, 21.89], [2.75, 4.31, 22.25], [3.91, 7.83, 22.36], [1.21, 7.1, 22.88], [0.05, 1.87, 22.98], [2.33, 0.91, 23.41], [4.0, 3.48, 23.89], [2.73, 7.82, 23.88], [1.34, 3.45, 23.9], [3.07, 6.05, 24.38], [5.27, 5.14, 24.89], [4.26, 8.54, 24.89], [1.67, 7.92, 25.52], [2.58, 2.68, 25.51], [0.31, 1.67, 26.01], [3.98, 4.26, 26.46], [0.06, 8.53, 26.45], [1.28, 4.19, 26.5], [5.11, 6.71, 26.79], [4.15, 0.28, 27.82], [5.23, 3.24, 27.87], [4.52, 6.91, 46.47], [0.18, 4.66, 46.67], [3.02, 8.31, 45.37], [0.21, 0.31, 45.61], [1.41, 4.89, 45.36], [4.47, 3.79, 45.54], [0.95, 6.49, 44.95], [3.57, 2.39, 45.66], [1.44, 8.13, 44.76], [4.11, 0.94, 44.94], [3.2, 4.99, 44.89], [0.52, 3.66, 44.44], [1.57, 8.54, 43.04], [4.26, 0.89, 43.1], [3.21, 5.38, 43.0], [0.49, 3.8, 42.71], [3.79, 6.89, 42.42], [0.97, 2.39, 41.89], [3.14, 8.46, 42.22], [0.4, 0.81, 42.14], [1.66, 5.02, 42.29], [4.29, 4.26, 42.22], [2.86, 2.97, 40.62], [0.17, 6.17, 40.62], [2.86, 0.44, 40.62], [0.17, 0.03, 40.62], [1.36, 4.17, 39.05], [4.05, 4.97, 39.05], [5.21, 0.75, 39.08], [2.52, 8.4, 39.08], [4.57, 2.32, 38.99], [1.88, 6.82, 38.99], [5.17, 3.81, 38.39], [2.49, 5.33, 38.39], [1.4, 0.79, 38.2], [4.08, 8.35, 38.2], [5.26, 4.02, 36.62], [2.57, 5.12, 36.62], [1.49, 1.0, 36.43], [4.17, 8.14, 36.43], [2.09, 2.49, 35.83], [4.78, 6.65, 35.83], [1.45, 4.06, 35.74], [4.13, 5.08, 35.74], [5.3, 0.63, 35.77], [2.61, 8.51, 35.77], [1.11, 7.31, 34.2], [3.8, 1.83, 34.2], [1.11, 4.78, 34.2], [3.8, 4.37, 34.2], [4.93, 8.54, 32.62], [2.24, 0.6, 32.66], [3.51, 5.06, 32.65], [0.85, 4.05, 32.66], [2.83, 6.62, 32.48], [0.15, 2.51, 32.64], [3.37, 8.16, 31.94], [0.7, 1.02, 31.99], [5.08, 5.08, 31.81], [2.4, 3.98, 31.71], [3.4, 8.59, 30.2], [0.74, 1.1, 30.2], [5.25, 5.54, 30.12], [2.56, 3.9, 29.92], [0.35, 7.13, 29.94], [2.8, 2.46, 28.97], [5.04, 8.57, 29.38], [2.26, 0.84, 29.21], [3.81, 4.96, 29.32], [1.08, 4.58, 29.29], [2.52, 6.2, 27.47], [1.29, 8.64, 27.98]], "largest_force_eV_per_A": 0.069}, "notes_on_the_results": {"warnings": ["Bi₂TeO₆'s bare levels, and so the dipole, are those of its partly filled plane, and may be far from a real surface's. So may the line-up, where the crystals hardly bond.", "In the slab of SrAl₄O₇, the elements' potentials have shifted from the bulk's by amounts that differ by 0.30 eV, and their mean places its edges.", "SrAl₄O₇'s bare levels, and so the dipole, are those of its partly filled plane, and may be far from a real surface's. So may the line-up, where the crystals hardly bond.", "Alone, the slab of Bi₂TeO₆ has rearranged, moving an atom of O by 1.5 Å. Its bare levels are that slab's, and the work is measured against it."]}, "run_times": ["structure search with the learned potential PET-MAD and D3 (144 atoms): 899 s on 16 vCPUs (AMD EPYC).", "r²SCAN+rVV10 potentials and edges of a bulk crystal in our DFT code, 2 runs (18 to 24 atoms): 6 to 8 s each on 16 vCPUs (AMD EPYC).", "HSE06 band edges of a bulk crystal in our DFT code, 2 runs (18 to 24 atoms): 15 to 26 s each on 16 vCPUs (AMD EPYC, Intel Xeon).", "r²SCAN+rVV10 relaxation of a slab in our DFT code, 7 runs (72 to 144 atoms): 49 to 635 s each on 16 vCPUs (AMD EPYC, Intel Xeon).", "r²SCAN+rVV10 single point of a slab in our DFT code, 7 runs (72 to 144 atoms): 46 to 236 s each on 16 vCPUs (AMD EPYC, Intel Xeon)."]}